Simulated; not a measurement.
{"series": "The ideal strength of wurtzite AlN in tension along [0 0 0 1], with a guest on 1 of 8 Al sites", "what_changes": "the guest", "about": "These values are gathered from the members' own records, and the series may have further members that aren't given here. A pair of members is compared in the methods that have both. The methods disagree on it if two put it in opposite orders, each by more than any stated margin, and it's otherwise too close to tell if one is within that margin. Signs are counted likewise. A percentage is null where the mean size is within the margin. Agreement between methods doesn't show that they're right.", "quantities": [{"quantity": "the peak stress, in GPa", "methods_and_checks": ["The ideal strength is the first peak of the true stress against the engineering strain, along a path that keeps the cell's periodicity and the symmetry that the load leaves. It is an upper bound for a crystal with no defects, and real ones usually fail far below it. But where a guest's first peak comes at under 65% of the strain of the pure host's, its path is followed on, and a clearly higher peak is given in its place, unless the cell keeps a strain of over 5% along the load, or a change in energy of over 0.2 eV, once it's unloaded from there. Each functional followed its own path in VASP 6.6.1 (a patched build), but any value of HSE06's is an estimate from a single point. Earlier instabilities were tested only in the pure host. Values of this sort haven't been checked against measurements."], "members": [{"member": "Be", "note": "In PBEsol the cell's moment is under 0.5 μB with no load and under 0.5 at the highest stress, where r²SCAN starts with 1.0, so it may follow another magnetic state. The guest's cell distorts with no load, and only one of that distortion's orientations to the load was followed.", "r2SCAN": 34.5, "PBEsol": 31.9, "RPBE": 28.4, "HSE06": 34.0}, {"member": "B", "note": "In r²SCAN the peak is a later one. The stress has a first peak of 27.8 GPa at a strain of 8.8%, where the guest probably rearranges, and then climbs higher. In r²SCAN the structure changes abruptly, or the stress dips, just past 8.8% strain and 27.8 GPa, so its highest stress may be another form's. The functionals peak at very different strains, so they may not fail in the same way.", "r2SCAN": 34.0, "PBEsol": 29.7, "RPBE": 24.6, "HSE06": 33.7}, {"member": "C", "note": "The guest's cell distorts with no load, and only one of that distortion's orientations to the load was followed.", "r2SCAN": 32.9, "RPBE": 25.6, "HSE06": 33.4}, {"member": "Mg", "r2SCAN": 38.4, "PBEsol": 37.0, "RPBE": 31.6, "HSE06": 37.9}, {"member": "Si", "note": "At the highest stress, r²SCAN has a state with moments of up to 0.08 μB that is 4.3 meV an atom lower. On the same structure its stress is about 26.5 GPa, against 31.8 without spin.", "r2SCAN": 31.8, "PBEsol": 31.1, "RPBE": 26.2, "HSE06": 32.4}, {"member": "Ca", "note": "The guest's cell distorts with no load, and only one of that distortion's orientations to the load was followed.", "r2SCAN": 30.3, "PBEsol": 29.6, "RPBE": 24.5, "HSE06": 29.8}, {"member": "Sc", "r2SCAN": 36.4, "PBEsol": 35.5, "RPBE": 30.2, "HSE06": 36.2}, {"member": "Mn", "r2SCAN": 39.3, "PBEsol": 38.5, "RPBE": 32.3, "HSE06": 39.0}, {"member": "Fe", "r2SCAN": 40.9, "PBEsol": 40.1, "RPBE": 34.1, "HSE06": 40.8}, {"member": "Zn", "r2SCAN": 40.6, "PBEsol": 39.6, "RPBE": 33.3, "HSE06": 40.2}, {"member": "Ga", "r2SCAN": 41.4, "PBEsol": 39.8, "RPBE": 33.9, "HSE06": 41.4}, {"member": "Ge", "note": "At the highest stress, r²SCAN has a state with moments of up to 0.27 μB that is 5.2 meV an atom lower. On the same structure its stress is about 30.8 GPa, against 31.1 without spin.", "r2SCAN": 31.1, "PBEsol": 30.7, "RPBE": 26.1, "HSE06": 30.5}, {"member": "Y", "r2SCAN": 30.1, "PBEsol": 29.8, "RPBE": 25.0, "HSE06": 30.2}, {"member": "Cd", "r2SCAN": 33.6, "PBEsol": 33.5, "RPBE": 27.7, "HSE06": 33.4}, {"member": "In", "r2SCAN": 36.6, "PBEsol": 35.7, "RPBE": 29.9, "HSE06": 36.6}, {"member": "Sn", "note": "In PBEsol the cell's moment is under 0.5 μB with no load and under 0.5 at the highest stress, where r²SCAN starts with 0.7, so it may follow another magnetic state. In RPBE the cell's moment is under 0.5 μB with no load and 0.4 at the highest stress, where r²SCAN starts with 0.7, so it may follow another magnetic state. The guest's cell distorts with no load, and only one of that distortion's orientations to the load was followed.", "r2SCAN": 29.5, "PBEsol": 29.8, "RPBE": 24.6, "HSE06": 29.6}]}, {"quantity": "the peak stress's change from the pure host's, in per cent", "methods_and_checks": ["The ideal strength is the first peak of the true stress against the engineering strain, along a path that keeps the cell's periodicity and the symmetry that the load leaves. It is an upper bound for a crystal with no defects, and real ones usually fail far below it. But where a guest's first peak comes at under 65% of the strain of the pure host's, its path is followed on, and a clearly higher peak is given in its place, unless the cell keeps a strain of over 5% along the load, or a change in energy of over 0.2 eV, once it's unloaded from there. Each functional followed its own path in VASP 6.6.1 (a patched build), but any value of HSE06's is an estimate from a single point. Earlier instabilities were tested only in the pure host. Values of this sort haven't been checked against measurements."], "members": [{"member": "Be", "note": "In PBEsol the cell's moment is under 0.5 μB with no load and under 0.5 at the highest stress, where r²SCAN starts with 1.0, so it may follow another magnetic state. The guest's cell distorts with no load, and only one of that distortion's orientations to the load was followed.", "r2SCAN": -19.3, "PBEsol": -22.3, "RPBE": -20.1}, {"member": "B", "note": "In r²SCAN the peak is a later one. The stress has a first peak of 27.8 GPa at a strain of 8.8%, where the guest probably rearranges, and then climbs higher. In r²SCAN the structure changes abruptly, or the stress dips, just past 8.8% strain and 27.8 GPa, so its highest stress may be another form's. The functionals peak at very different strains, so they may not fail in the same way.", "r2SCAN": -20.3, "PBEsol": -27.8, "RPBE": -30.7}, {"member": "C", "note": "The guest's cell distorts with no load, and only one of that distortion's orientations to the load was followed.", "r2SCAN": -23.0, "RPBE": -28.0}, {"member": "Mg", "r2SCAN": -10.2, "PBEsol": -10.0, "RPBE": -11.0}, {"member": "Si", "note": "At the highest stress, r²SCAN has a state with moments of up to 0.08 μB that is 4.3 meV an atom lower. On the same structure its stress is about 26.5 GPa, against 31.8 without spin.", "r2SCAN": -25.5, "PBEsol": -24.2, "RPBE": -26.4}, {"member": "Ca", "note": "The guest's cell distorts with no load, and only one of that distortion's orientations to the load was followed.", "r2SCAN": -29.2, "PBEsol": -27.9, "RPBE": -31.0}, {"member": "Sc", "r2SCAN": -14.7, "PBEsol": -13.6, "RPBE": -15.1}, {"member": "Mn", "r2SCAN": -8.0, "PBEsol": -6.4, "RPBE": -9.0}, {"member": "Fe", "r2SCAN": -4.4, "PBEsol": -2.4, "RPBE": -4.1}, {"member": "Zn", "r2SCAN": -5.0, "PBEsol": -3.6, "RPBE": -6.1}, {"member": "Ga", "r2SCAN": -3.0, "PBEsol": -3.1, "RPBE": -4.7}, {"member": "Ge", "note": "At the highest stress, r²SCAN has a state with moments of up to 0.27 μB that is 5.2 meV an atom lower. On the same structure its stress is about 30.8 GPa, against 31.1 without spin.", "r2SCAN": -27.2, "PBEsol": -25.2, "RPBE": -26.5}, {"member": "Y", "r2SCAN": -29.5, "PBEsol": -27.5, "RPBE": -29.5}, {"member": "Cd", "r2SCAN": -21.2, "PBEsol": -18.4, "RPBE": -22.1}, {"member": "In", "r2SCAN": -14.3, "PBEsol": -13.2, "RPBE": -15.7}, {"member": "Sn", "note": "In PBEsol the cell's moment is under 0.5 μB with no load and under 0.5 at the highest stress, where r²SCAN starts with 0.7, so it may follow another magnetic state. In RPBE the cell's moment is under 0.5 μB with no load and 0.4 at the highest stress, where r²SCAN starts with 0.7, so it may follow another magnetic state. The guest's cell distorts with no load, and only one of that distortion's orientations to the load was followed.", "r2SCAN": -31.0, "PBEsol": -27.6, "RPBE": -30.7}]}]}